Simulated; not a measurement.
{"series": "Paramagnetic pairs with Ga on a site of As in zinc-blende GaAs, at the charge 0", "what_changes": "its partner (a small v is a vacancy)", "about": "These values are gathered from the members' own records, and the series may have further members that aren't given here. A pair of members is compared in the methods that have both. The methods disagree on it if two put it in opposite orders, each by more than any stated margin, and it's otherwise too close to tell if one is within that margin. Signs are counted likewise. A percentage is null where the mean size is within the margin. Agreement between methods doesn't show that they're right.", "quantities": [{"quantity": "the principal hyperfine coupling of ⁷⁵As, for the shell and along the axis where it's largest in HSE06, in MHz", "methods_and_checks": ["These are calculated by DFT in VASP, in HSE06, a dielectric-dependent PBE0, r²SCAN and PBEsol, all at HSE06's static structure, with no spin–orbit coupling. Even in the hybrids, a small isotropic part can be off by tens of per cent or more for that reason, as each record's tests on radicals show. Each cell has one k-point. For the same spin density a coupling goes as 1/S. Against measured couplings, HSE06's median error in size was 7% for nuclei other than transition-metal guests' own, which passed our check, and 39% for those, which missed it: d³ and d⁵ ions were too small, and the d⁷ and d⁸ ions of Co, Ni and Cu too large."], "members": [{"member": "Be_Ga, S = 1/2", "note": "its one k-point may be rough; its spin is spread widely. In PBEsol this coupling differs between the one k-point and a mesh by 17% of the larger.", "HSE06": 84.6, "DD-PBE0": 75.4, "r²SCAN": 90.8, "PBEsol": 72.7}, {"member": "C_As, S = 1/2", "note": "its spin is spread widely. In PBEsol this coupling differs between the one k-point and a mesh by 12% of the larger.", "HSE06": 80.1, "DD-PBE0": 72.4, "r²SCAN": 87.3, "PBEsol": 70.2}, {"member": "Ga_As, S = 1", "note": "another state is close. In PBEsol this coupling differs between the one k-point and a mesh by 11% of the larger.", "HSE06": 56.8, "DD-PBE0": 50.0, "r²SCAN": 63.6, "PBEsol": 48.7}, {"member": "H_i, S = 1/2", "HSE06": 87.3, "DD-PBE0": 77.6, "r²SCAN": 94.1, "PBEsol": 72.3}, {"member": "Li_i, S = 1/2", "note": "its one k-point may be rough; its spin is spread widely. In PBEsol this coupling differs between the one k-point and a mesh by 14% of the larger.", "HSE06": 109.0, "DD-PBE0": 95.3, "r²SCAN": 113.0, "PBEsol": 88.3}, {"member": "Mg_Ga, S = 1/2", "note": "its one k-point may be rough; its spin is spread widely; perhaps not the lowest state. In PBEsol this coupling differs between the one k-point and a mesh by 23% of the larger.", "HSE06": 62.5, "DD-PBE0": 54.8, "r²SCAN": 67.6, "PBEsol": 52.3}, {"member": "N_As, S = 1", "note": "another state is close", "HSE06": 41.7, "DD-PBE0": 39.7, "r²SCAN": 45.8, "PBEsol": 39.7}, {"member": "O_As, S = 1/2", "HSE06": 126.0, "DD-PBE0": 112.0, "r²SCAN": 131.0}, {"member": "S_As, S = 1/2", "note": "its one k-point may be rough", "HSE06": 108.0, "DD-PBE0": 96.0, "r²SCAN": 114.0, "PBEsol": 89.4}, {"member": "Se_As, S = 1/2", "HSE06": 85.7, "DD-PBE0": 78.4, "r²SCAN": 93.1, "PBEsol": 75.8}, {"member": "Si_As, S = 1/2", "note": "its one k-point may be rough. In PBEsol this coupling differs between the one k-point and a mesh by 21% of the larger.", "HSE06": 79.8, "DD-PBE0": 72.0, "r²SCAN": 88.0, "PBEsol": 69.9}, {"member": "Te_As, S = 1/2", "HSE06": 102.0, "DD-PBE0": 91.7, "r²SCAN": 108.0, "PBEsol": 87.0}, {"member": "Zn_Ga, S = 1/2", "note": "its spin is spread widely. In PBEsol this coupling differs between the one k-point and a mesh by 17% of the larger.", "HSE06": 78.6, "DD-PBE0": 69.2, "r²SCAN": 84.2, "PBEsol": 65.9}, {"member": "v_As, S = 1/2", "HSE06": 120.0, "DD-PBE0": 105.0, "r²SCAN": 125.0, "PBEsol": 95.9}]}, {"quantity": "the principal hyperfine coupling of ⁶⁹Ga, for the shell and along the axis where it's largest in HSE06, in MHz", "methods_and_checks": ["These are calculated by DFT in VASP, in HSE06, a dielectric-dependent PBE0, r²SCAN and PBEsol, all at HSE06's static structure, with no spin–orbit coupling. Even in the hybrids, a small isotropic part can be off by tens of per cent or more for that reason, as each record's tests on radicals show. Each cell has one k-point. For the same spin density a coupling goes as 1/S. Against measured couplings, HSE06's median error in size was 7% for nuclei other than transition-metal guests' own, which passed our check, and 39% for those, which missed it: d³ and d⁵ ions were too small, and the d⁷ and d⁸ ions of Co, Ni and Cu too large."], "members": [{"member": "Be_Ga, S = 1/2", "note": "its one k-point may be rough; its spin is spread widely. In PBEsol this coupling differs between the one k-point and a mesh by 13% of the larger.", "HSE06": 269.0, "DD-PBE0": 238.0, "r²SCAN": 233.0, "PBEsol": 222.0}, {"member": "C_As, S = 1/2", "note": "its spin is spread widely. In PBEsol this coupling differs between the one k-point and a mesh by 11% of the larger.", "HSE06": 252.0, "DD-PBE0": 225.0, "PBEsol": 212.0}, {"member": "Ga_As, S = 1", "note": "another state is close. In PBEsol this coupling differs between the one k-point and a mesh by 17% of the larger.", "HSE06": 233.0, "DD-PBE0": 211.0, "r²SCAN": 205.0, "PBEsol": 198.0}, {"member": "H_i, S = 1/2", "HSE06": 456.0, "DD-PBE0": 395.0, "r²SCAN": 393.0, "PBEsol": 350.0}, {"member": "Li_i, S = 1/2", "note": "its one k-point may be rough; its spin is spread widely", "HSE06": 387.0, "DD-PBE0": 325.0, "r²SCAN": 334.0, "PBEsol": 284.0}, {"member": "Mg_Ga, S = 1/2", "note": "its one k-point may be rough; its spin is spread widely; perhaps not the lowest state. In PBEsol this coupling differs between the one k-point and a mesh by 18% of the larger.", "HSE06": 208.0, "DD-PBE0": 182.0, "PBEsol": 169.0}, {"member": "N_As, S = 1", "note": "another state is close", "HSE06": 242.0, "DD-PBE0": 224.0, "r²SCAN": 220.0, "PBEsol": 216.0}, {"member": "O_As, S = 1/2", "HSE06": 588.0, "DD-PBE0": 512.0, "r²SCAN": 524.0, "PBEsol": 462.0}, {"member": "S_As, S = 1/2", "note": "its one k-point may be rough", "HSE06": 588.0, "DD-PBE0": 505.0, "r²SCAN": 511.0, "PBEsol": 449.0}, {"member": "Se_As, S = 1/2", "HSE06": 598.0, "DD-PBE0": 513.0, "r²SCAN": 515.0, "PBEsol": 454.0}, {"member": "Si_As, S = 1/2", "note": "its one k-point may be rough. In PBEsol this coupling differs between the one k-point and a mesh by 16% of the larger.", "HSE06": 287.0, "DD-PBE0": 254.0, "PBEsol": 235.0}, {"member": "Te_As, S = 1/2", "HSE06": 611.0, "DD-PBE0": 527.0, "r²SCAN": 528.0, "PBEsol": 471.0}, {"member": "Zn_Ga, S = 1/2", "note": "its spin is spread widely. In PBEsol this coupling differs between the one k-point and a mesh by 14% of the larger.", "HSE06": 258.0, "DD-PBE0": 228.0, "r²SCAN": 224.0, "PBEsol": 212.0}, {"member": "v_As, S = 1/2", "HSE06": 585.0, "DD-PBE0": 496.0, "r²SCAN": 513.0, "PBEsol": 435.0}]}]}